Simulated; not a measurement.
{"reaction": "BCl2CH3 + HCl → BCl3 + CH4", "what": "Protolysis in the gas: the Cl of HCl takes the place of CH3 on B, and that leaves with its H.", "about": "One reaction of two uncharged molecules in the gas. The first is a precursor for atomic layer or chemical vapour deposition, a fragment of one or the product of its earlier exchanges, and the other a co-reactant, etchant, by-product or radical that it may meet. Such reactions run where doses overlap, and are only analogues of those on a surface. The reaction was listed by rule, so the same pair may react faster in another way, and its molecules may never have been made. Each is taken as a monomer, though some, such as BH3 and many of Al's, dimerise. Formulas show which atoms are joined, and no multiple bonds.", "method": {"program": "PySCF 2.15.1, in Gaussian basis sets with density fitting. Elements beyond Kr have scalar-relativistic core potentials, and lighter ones no relativity.", "search": "The learned potential OrbMol-v2 searched each molecule's shapes, conformers and spins. It sought the path from random guesses with the bonds half made, and by drawing the free molecules together, and followed each saddle down on both sides. Isomers of one complex are taken to interconvert freely.", "structures": "The lowest few forms of each molecule and the lowest path's saddles were relaxed in ωB97X-D3(BJ), in def2-TZVP with def2-SVP on C and H. So were that path's intermediates, and the reactants' complex and the deepest one where the potential binds them by over 34 kJ/mol, in one whole spin. That functional also gave the harmonic vibrations (by finite differences), the dipoles, the Mayer bond orders and the Hirshfeld charges, whose free atoms are spherical, spin-restricted Hartree–Fock ones.", "energies": "Single points on those structures in def2-TZVPD, with no counterpoise correction. ωB97M-V is the main method, and each molecule has the spin that is lowest in it. Open shells are unrestricted, and so is a singlet saddle, pair's complex or molecule with a partly filled d shell, where ωB97X-D3(BJ) finds that lower. Those states were tested for stability only in that functional, from which the others start. The d⁰ molecules of Cr, Ru and Os were tested too, unless a doubt says otherwise, but are taken as open shells only where all four functionals prefer that by 8 kJ/mol or more, since exact exchange favours it. Other singlet molecules are restricted and untested. r²SCAN has no exact exchange, and usually puts barriers too low. Spin–orbit coupling is left out, but for the levels of free O, OH and halogen atoms, which are from separate first-order PBE0 runs in our DFT code.", "CCSD(T)": "On restricted Hartree–Fock orbitals with a frozen core, in def2-TZVPP, plus MP2's change on going to def2-QZVPP. It isn't extrapolated to a complete basis. Transition metals' outer s and p shells, and the d shells of Ga to Br and In to I, are correlated in these valence bases with no counterpoise correction, which overbinds their saddles and complexes (by up to 26 kJ/mol, or 39%, in a few tests in MP2).", "thermal_terms": "Ideal gases at 1 bar, of rigid rotors with unscaled harmonic vibrations, each in one conformer. The entropy of modes under about 100 cm⁻¹ is damped by Grimme's formula. All the methods share these terms.", "rates": "Transition-state theory from the free reactants over each saddle, with Eckart's tunnelling. That is in series with their meeting, as hard spheres 5 Å across, and with the products' parting, by detailed balance with such a meeting (or for a single product, with its falling apart at kT/h). They're forward rates, in the limit of high pressure, with any complex in a steady state. An error of 10 kJ/mol changes one eightfold at 300 °C. The shared entropies' error can be tenfold too, and isn't in the spread."}, "known_errors": ["Against measurements on small molecules, ωB97M-V missed three of our five marks. Its reaction enthalpies are off by 7 kJ/mol on average (8%) in 27 cases with no transition metal, which passed, and by 20 (24%) in 14 with one, which missed. Its 16 rates of abstraction are off threefold on average, which passed. Its 12 other rates are off twentyfold, and their changes between like cases by 106%, which missed. The worst are its only two of transition metals: Ti(NMe2)4 with NH3 is ten million times too slow, for no known reason, and Fe(CO)4 with H2, which changes spin, 20,000 times too fast. Its 20 activation energies are off by 7 kJ/mol (42%), which missed. In that order CCSD(T), which lacks that Ti case, is off by 6%, 16%, elevenfold, eightfold and 21%. Four more cases have no calculated rate. Nearly all the rates are of silanes and germanes, and none is of Mo, W, Ru, Rh or Ir, nor of an exchange between centres, a silylation, an addition to an oxo or a transfer of O.", "In 47 random cases with a rate, most of them small, a separate search from other random starts gave one over ten times higher in 1 (2%), by 300,000 times, and over ten times lower in 2.", "DFT refines only the potential's lowest saddle for a stage, unless that fails. "], "molecules": {"BCl2CH3": {"spin": "singlet", "reacting_bonds": ["B–C 1.56 Å, order 1.21"], "charges_e": ["B +0.18"], "dipole_D": 1.52, "symmetry_number": 2}, "HCl": {"spin": "singlet", "reacting_bonds": ["H–Cl 1.28 Å, order 0.99"], "dipole_D": 1.26, "symmetry_number": 1}, "BCl3": {"spin": "singlet", "reacting_bonds": ["B–Cl 1.74 Å, order 1.33"], "charges_e": ["B +0.16"], "dipole_D": 0.0, "symmetry_number": 6}, "CH4": {"spin": "singlet", "reacting_bonds": ["H–C 1.10 Å, order 1.00"], "dipole_D": 0.0, "symmetry_number": 12}}, "reaction_enthalpy_at_298_K_kJ_mol": {"ωB97M-V": -59.5, "PW6B95-D3(BJ)": -64.6, "PBE0-D3(BJ)": -60.3, "r²SCAN-D4": -64.6, "CCSD(T)": -59.6, "range": "5.1 kJ/mol, 8% of their mean size", "signs": "agree"}, "of_which_zero_point_kJ_mol": 6.7, "reaction_entropy_at_298_K_J_mol_K": -19.2, "ωB97M-V_reaction_free_energy_at_1_bar_kJ_mol": {"100 °C": -52.6, "200 °C": -50.9, "300 °C": -49.1, "400 °C": -47.3}, "paths": [{"whole_spin": "singlet", "tries": 192, "path": "The lowest found. A lower one may exist.", "stages": [{"saddle_between": "the reactants' complex and the products' complex, by descents in DFT", "imaginary_mode_cm-1": "1092i", "enthalpy_over_the_free_reactants_at_298_K_kJ_mol": {"ωB97M-V": 129.0, "PW6B95-D3(BJ)": 124.7, "PBE0-D3(BJ)": 109.4, "r²SCAN-D4": 108.0, "CCSD(T)": 135.4, "range": "27.4 kJ/mol, 23% of their mean size", "signs": "agree"}, "of_which_zero_point_kJ_mol": 1.4, "entropy_at_298_K_J_mol_K": -151.1, "parting": ["B–C 1.72 Å, order 0.81", "H–Cl 1.54 Å, order 0.46"], "forming": ["B–Cl 2.10 Å, order 0.68", "H–C 1.40 Å, order 0.31"], "other_bonds_between_the_two": ["B–H 1.46 Å, order 0.19"], "charge_on_the_first_reactants_atoms_e": -0.04, "structure_Å": "C 0.00 0.00 0.00; H -1.04 -0.07 -0.34; H 0.32 -1.02 0.27; H 0.67 0.35 -0.79; B 0.28 0.58 1.59; Cl -0.87 -0.13 2.75; Cl 2.01 0.57 1.98; Cl -0.28 2.58 1.31; H -0.21 1.32 0.43"}]}], "rates": {"°C": [100, 200, 300, 400], "log10_rate_constant_cm3_per_molecule_and_s": {"ωB97M-V": [-31.9, -28.0, -25.4, -23.6], "PW6B95-D3(BJ)": [-31.3, -27.6, -25.0, -23.2], "PBE0-D3(BJ)": [-29.2, -25.9, -23.6, -22.0], "r²SCAN-D4": [-29.0, -25.7, -23.5, -21.9], "CCSD(T)": [-32.8, -28.7, -26.0, -24.1], "range": [3.8, 3.0, 2.5, 2.2]}, "ωB97M-V_log10_chance_per_collision": [-22.6, -18.7, -16.2, -14.3], "ωB97M-V_limited_at_300_°C_by": "a saddle", "ωB97M-V_tunnelling_factor_at_the_highest_saddle": [2.4, 1.7, 1.4, 1.3]}, "run_times": ["search over shapes, conformers and spins, with the learned potential OrbMol-v2, 4 runs (2 to 7 atoms): 9 to 15 s each on 4 vCPUs (AMD EPYC, Intel Xeon).", "ωB97X-D3(BJ) relaxations and vibrations, and single points in four functionals, in PySCF, 4 runs (2 to 7 atoms): 8 to 125 s each on 4 vCPUs (AMD EPYC).", "search for a reaction's path, with the learned potential OrbMol-v2, 2 runs (9 atoms): 195 to 266 s each on 16 vCPUs (AMD EPYC).", "ωB97X-D3(BJ) saddle search and vibrations, and single points in four functionals, in PySCF (9 atoms): 851 s on 8 vCPUs (AMD EPYC).", "CCSD(T) in a triple-zeta basis, and MP2 in that and a quadruple-zeta one, in PySCF, 2 runs (7 to 9 atoms): 103 to 215 s each on 8 vCPUs (AMD EPYC).", "CCSD(T) in a triple-zeta basis, and MP2 in that and a quadruple-zeta one, in PySCF, 3 runs (2 to 5 atoms): 4 to 63 s each on 4 vCPUs (AMD EPYC)."]}